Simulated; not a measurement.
{"title": "Diffusion of Cd through TiSi₂, as an interstitial", "series": ["Cd in silicides, between the sites", "Guests in TiSi₂, between the sites"], "method": "Plane-wave PAW DFT in our DFT code, in a neutral periodic cell of the ideal crystal, of fixed size, at 0 K, with no zero-point energy or spin–orbit coupling. The learned potential PET-OMat-S 1.0 proposed starting structures, and gives none of the values. r²SCAN relaxed them with quicker settings: a 2×2×2 k-mesh, a smearing of 0.2 eV, coarser grids, larger cores for a host's late metals, and plane waves that fade out around 390 eV. r²SCAN's energies are single points at those structures, on a 6×6×5 mesh (interpolated from a coarser one) with that cutoff at 390 eV and a search for lower electronic and magnetic states, and are extrapolated from a smearing of 0.1 eV to none. PBEsol, RPBE and optB86b-vdW gave single points on the coarse mesh, with spin only where r²SCAN has moments and with those structures stretched to each one's own lattice, and take r²SCAN's correction for the mesh.", "search": "The potential found 21 forms and tried 121 paths between them. r²SCAN then made 28 relaxations, screened the saddles that could matter by single points, and made 18 climbing-image elastic bands, from bent starts. No saddle's vibrations were calculated. The search lets the guest push out a host atom that stays near, but adds no other defect to the ideal crystal. This is diffusion through the perfect lattice, while in a real film grain boundaries are often much faster.", "definitions": "The migration barrier is the highest saddle of the lowest path found on which the guest can travel without end, over the defect's lowest form. The highest saddle over the guest's own element is the solution energy plus the barrier. The guest comes from hexagonal close-packed Cd. A relaxation volume is by how much the defect would swell the crystal at a fixed shape (which the bulk modulus also assumes), and directions are on the conventional cell's three axes.", "known_errors": "Interstitials' barriers in compounds haven't been checked against measurements. In tests, a final mesh 1.6 times as dense moved 9 barriers by 0.01 eV on average (0.4% of their size, and 0.03 eV at most), and 21 vacancies' formation energies by 0.03 eV on average (1.4% of their size, and 0.13 eV at most). Cells of twice the size moved 14 barriers by 0.09 eV on average (3.0% of their size, and 0.39 eV at most), and 12 vacancies' formation energies by 0.07 eV on average (2.3% of their size, and 0.29 eV at most). VASP in our DFT code's place moved 7 barriers by 0.01 eV on average (0.3% of their size, and 0.02 eV at most), and 4 vacancies' formation energies by 0.01 eV on average (0.3% of their size, and 0.02 eV at most). The search can miss a lower path or form. Of 53 routes that a test searched again, twice as hard and with other potentials, 4 ended with a saddle or a resting form over 0.1 eV lower, and 2 with one that much higher, by up to 23% of the barrier. ", "host": {"name": "TiSi₂", "structure": "the C54 phase", "space_group": "Fddd (70)", "r²SCAN lattice constants, Å": [4.779, 8.227, 8.523], "r²SCAN bulk modulus, GPa": 151, "supercell": "96 sites, at least 11.85 Å from their images", "formation energy, eV per atom": {"r²SCAN": -0.53, "PBEsol": -0.67, "RPBE": -0.52, "optB86b-vdW": -0.55}, "r²SCAN mean Bader charges, e": {"Ti": 1.25, "Si": -0.62}, "r²SCAN chemical potentials, in eV from the pure elements'": {"Ti-rich": {"Ti": 0.0, "Si": -0.79}, "Si-rich": {"Ti": -1.59, "Si": 0.0}}}, "values": {"migration barrier, eV": {"r²SCAN": 0.93, "PBEsol": 0.86, "RPBE": 0.93, "optB86b-vdW": 0.85}, "solution energy, eV": {"r²SCAN": 4.36, "PBEsol": 4.5, "RPBE": 4.34, "optB86b-vdW": 4.27}, "highest saddle over the guest's own element, eV": {"r²SCAN": 5.3, "PBEsol": 5.36, "RPBE": 5.27, "optB86b-vdW": 5.12}, "directions": "That barrier is for travel along [1 0 0] or any equivalent.", "migration barrier in all three dimensions, eV": {"r²SCAN": 1.11, "PBEsol": 1.09, "RPBE": 1.05, "optB86b-vdW": 1.04}, "agreement": "r²SCAN, PBEsol, RPBE and optB86b-vdW put the migration barrier from 0.85 to 0.93 eV, a spread of 9% of r²SCAN's value."}, "rates": {"about": "Each is log₁₀ of a rate in s⁻¹, as ν exp(−E/kT) with that functional's energy. ν is 2.4 THz, the frequency in a sine-shaped well of the limiting hop's r²SCAN height, length and mass. That leaves out the entropy and the number of equivalent hops, which can add two or more decades, and an error of 0.1 eV is 0.75 decades at 400 °C.", "one interstitial's passages over the highest saddle": {"100 °C": {"r²SCAN": -0.2, "PBEsol": 0.8, "RPBE": -0.2, "optB86b-vdW": 0.9}, "400 °C": {"r²SCAN": 5.4, "PBEsol": 6.0, "RPBE": 5.4, "optB86b-vdW": 6.0}, "800 °C": {"r²SCAN": 8.0, "PBEsol": 8.4, "RPBE": 8.0, "optB86b-vdW": 8.4}}}, "the lowest form, in r²SCAN": {"form": "The guest is on a site of Si, 0.13 Å from its centre. Empty or shared site: Si (2.5 Å from the guest). An atom of Si (3.2 Å from the guest) lies off the sites, 2.24 Å from an atom of Si. An atom of Si (3.2 Å from the guest) lies off the sites, 2.24 Å from an atom of Si.", "guest's nearest atoms' distances, Å": {"Si": [2.6, 2.6, 2.84, 2.84, 3.13, 3.13, 3.21, 3.21, 3.25, 3.25], "Ti": [2.71, 2.71, 2.8, 2.8, 2.97]}, "guest's Bader charge, e": -0.15, "guest's Bader volume, Å³": 16.8, "guest's moment, μB": 0.0, "relaxation volume, Å³": 27.9, "atoms around the guest (x y z from it, Å)": "Si 1.27 -0.52 2.21; Si -1.27 -0.52 -2.21; Ti -1.24 0.94 2.22; Ti 1.24 0.94 -2.22; Ti 2.52 -1.21 -0.01; Ti -2.52 -1.21 0.01; Si 2.36 1.57 0.00; Si -2.37 1.57 0.01; Ti 0.00 2.97 0.00; Si 1.35 -1.59 -2.33; Si -1.35 -1.59 2.33; Si 0.94 -3.01 -0.63; Si -0.94 -3.01 0.63; Si -1.18 2.16 -2.12; Si 1.18 2.16 2.12"}, "the highest saddle, in r²SCAN": {"on a hop in which": "an atom of Si moves 1.92 Å, an atom of Si moves 1.7 Å, the guest moves 1.53 Å, an atom of Si moves 1.11 Å and an atom of Si moves 1.07 Å", "guest's nearest atoms' distances, Å": {"Si": [2.35, 2.36, 2.37, 2.48], "Ti": [2.61, 2.69, 2.73, 2.88, 3.05]}, "guest's moment, μB": 0.0, "relaxation volume, Å³": 30.7, "atoms around the guest (x y z from it, Å)": "Si -1.90 0.08 1.37; Si 1.94 0.91 0.99; Si 0.59 -1.49 -1.75; Si 0.12 1.87 -1.62; Ti 1.60 -1.94 0.68; Ti -2.23 0.31 -1.48; Ti -0.98 2.45 0.68; Ti 0.28 0.28 2.86; Ti 2.67 0.24 -1.45; Si -0.91 -3.15 0.66"}, "path": {"about": "Energies here are r²SCAN's with the quicker settings, over form A, which is the lowest with the final ones. These hops can be repeated without end, and each round advances the guest by 2.39 Å along [1 0 0] on average.", "forms": {"A": {"energy, eV": 0.0, "form": "The guest is on a site of Si, 0.13 Å from its centre. Empty or shared site: Si (2.5 Å from the guest). An atom of Si (3.2 Å from the guest) lies off the sites, 2.24 Å from an atom of Si. An atom of Si (3.2 Å from the guest) lies off the sites, 2.24 Å from an atom of Si."}, "B": {"energy, eV": 0.12, "form": "The guest is on a site of Si, 0.12 Å from its centre. Empty or shared site: Si (3.3 Å from the guest). An atom of Si (2.6 Å from the guest) lies off the sites, 2.23 Å from an atom of Si. An atom of Si (4.1 Å from the guest) lies off the sites, 2.21 Å from an atom of Si."}, "C": {"energy, eV": 0.3, "form": "The guest is on a site of Si, 0.04 Å from its centre. Empty or shared site: Si (4.8 Å from the guest). An atom of Si (3.9 Å from the guest) lies off the sites, 2.22 Å from an atom of Si. An atom of Si (5.7 Å from the guest) lies off the sites, 2.25 Å from an atom of Si."}, "D": {"energy, eV": 0.85, "form": "The guest lies off the sites, 1.54 Å from the nearest. Empty or shared sites: Si (1.5 Å from the guest), Si (1.5 Å from the guest). An atom of Si (2.4 Å from the guest) lies off the sites, 2.25 Å from an atom of Si. An atom of Si (2.4 Å from the guest) lies off the sites, 2.25 Å from an atom of Si."}}, "hops": [{"from": "A", "to": "B", "in which": "an atom of Si moves 1.82 Å and an atom of Si moves 1.08 Å", "top, eV": 0.65}, {"from": "B", "to": "C", "in which": "an atom of Si moves 1.54 Å and an atom of Si moves 1.39 Å", "top, eV": 0.6}, {"from": "C", "to": "D", "in which": "an atom of Si moves 1.92 Å, an atom of Si moves 1.7 Å, the guest moves 1.53 Å, an atom of Si moves 1.11 Å and an atom of Si moves 1.07 Å", "top, eV": 0.92}, {"from": "D", "to": "C", "in which": "an atom of Si moves 1.92 Å, an atom of Si moves 1.7 Å, the guest moves 1.53 Å, an atom of Si moves 1.11 Å and an atom of Si moves 1.07 Å", "top, eV": 0.92}, {"from": "C", "to": "B", "in which": "an atom of Si moves 1.54 Å and an atom of Si moves 1.39 Å", "top, eV": 0.6}, {"from": "B", "to": "A", "in which": "an atom of Si moves 1.82 Å and an atom of Si moves 1.08 Å", "top, eV": 0.65}]}, "run_times": ["r²SCAN relaxation of the perfect supercell, in our DFT code (96 atoms): 31 s on 16 vCPUs (AMD EPYC).", "r²SCAN single points at the full cutoff, on the fine mesh with a search for lower electronic states, and on the coarse mesh, in our DFT code (96 atoms): 373 s on 16 vCPUs (AMD EPYC).", "single points in PBEsol, RPBE, optB86b-vdW, in our DFT code (96 atoms): 50 s on 8 vCPUs (AMD EPYC).", "relaxations of a reference crystal or molecule in each functional, in our DFT code, 8 runs (2 to 8 atoms): 5 to 85 s each on 8 vCPUs (AMD EPYC, AMD EPYC 9755, Intel Xeon 6975P-C).", "a search for forms and paths with the learned potential PET-OMat-S 1.0, which only proposes structures, 2 runs (97 atoms): 1,371 to 1,491 s each on 8 vCPUs (AMD EPYC, Intel Xeon).", "a stretch of the search for the lowest path, which is many r²SCAN relaxations and elastic bands, in our DFT code (97 atoms): 385 s on one H100.", "r²SCAN single points at the full cutoff, on the fine mesh with a search for lower electronic states, and on the coarse mesh, in our DFT code, 4 runs (97 atoms): 21 to 23 s each on one H100.", "single points in PBEsol, RPBE, optB86b-vdW, in our DFT code (97 atoms): 20 s on one H100."]}